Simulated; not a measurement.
{"formula": "Bi24O33(AsO4)2", "space_group": "P222", "property": "Bader charges", "method": {"name": "r²SCAN, with Bader's analysis of the density", "program": "our DFT code", "known_error": "In our tests on over 100 crystals, our DFT code's and VASP's mean charges of an element differed by 0.01 e in the median, and by about 0.3 e at most, in perchlorates, where our DFT code's match a calculation with all the electrons."}, "notes": ["Sites are numbered by element in the order of the structure's list, and are given only where an element's atoms differ by 0.05 e or more.", "A Bader charge is not an oxidation state: in a salt it's usually smaller, and in an alloy it also counts how the atoms share the space.", "Our own script averages the atoms' charges, and gives any maximum of the density on a bond between two like atoms of a non-metal or metalloid to those atoms.", "The values leave out spin–orbit coupling.", "The remaining notes are on the crystal's structure and ground state.", "With spin–orbit coupling a gap in r²SCAN is usually too narrow, so it needn't be nearer the real one than the gap without."], "caution": "The crystal's structure or ground state is in some doubt; see the notes after the results.", "values": {"mean_charges_e": {"Bi": 1.89, "As": 2.75, "O": -1.24}, "charges_of_unlike_sites_e": {"Bi1": 1.88, "Bi2": 1.88, "Bi3": 1.89, "Bi4": 1.88, "Bi5": 1.94, "Bi6": 1.9, "O1": -1.27, "O2": -1.23, "O3": -1.28, "O4": -1.23, "O5": -1.24, "O6": -1.23, "O7": -1.25, "O8": -1.24, "O9": -1.22, "O10": -1.28, "O11": -1.22}, "mean_basin_volumes_Å3": {"Bi": 20.1, "As": 7.7, "O": 14.4}}, "structure": {"cell": {"a": 10.276, "b": 10.271, "c": 10.32}, "sites": [["Bi", "4u", 0.0292, 0.3195, 0.8237], ["Bi", "4u", 0.1758, 0.0282, 0.6765], ["Bi", "4u", 0.1785, 0.3239, 0.4714], ["Bi", "4u", 0.322, 0.481, 0.1693], ["Bi", "4u", 0.3363, 0.1662, 0.9809], ["Bi", "4u", 0.4734, 0.1786, 0.3217], ["As", "1a", 0, 0, 0], ["As", "1h", 0.5, 0.5, 0.5], ["O", "1b", 0.5, 0, 0], ["O", "4u", 0.0082, 0.2561, 0.3656], ["O", "4u", 0.0937, 0.0948, 0.0977], ["O", "4u", 0.1339, 0.4915, 0.7582], ["O", "4u", 0.2031, 0.2003, 0.7959], ["O", "4u", 0.2448, 0.1353, 0.5074], ["O", "4u", 0.2631, 0.369, 0.0038], ["O", "4u", 0.2992, 0.3001, 0.2985], ["O", "4u", 0.3645, 0.0083, 0.2602], ["O", "4u", 0.4041, 0.403, 0.5934], ["O", "4u", 0.4963, 0.248, 0.8673]], "relaxed_in": "r²SCAN", "starting_structure": "a guess, made by putting other elements into another crystal's structure, and relaxing or resizing it with learned potentials"}, "ground_state": {"method": "r²SCAN", "program": "our DFT code", "energy_above_hull_meV_per_atom": 3, "magnetic_order": "none"}, "notes_on_the_results": {"notes": ["The remaining notes are on the crystal's structure and ground state.", "The ground state's band edges weren't searched for again with spin–orbit coupling, so its gap with that may be too wide.", "Without spin–orbit coupling, a wide gap in r²SCAN of an oxide of Bi is typically within about 10% of the measured edge of absorption."]}, "run_times": {"this_property": ["Our DFT code, r²SCAN single point with Bader charges (67 atoms, 36 k-points): 1.7 min on 16 vCPUs (AMD EPYC)."]}}